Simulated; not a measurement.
{"formula": "AgBi4F13", "space_group": "I-4", "property": "band gap", "method": {"name": "HSE06, without phonons or spin–orbit coupling, but for the values that name the coupling", "program": "dft", "known_error": "In our tests on 56 compounds of Tl, Pb or Bi, HSE06 without spin–orbit coupling missed the measured gap by 0.5 eV on average, and was usually too wide."}, "notes": ["HSE06's band edges were sought on its k-mesh, at points where the ground state's bands lie at or near their edges, and where its own levels pointed to a narrower gap. So a place that symmetry doesn't fix is usually taken from those bands, and is only rough.", "The change that spin–orbit coupling makes to the gap is from HSE06 made self-consistent with it.", "In our tests on 16 gaps under 4 eV, HSE06 with the coupling was 0.2 eV narrower than measured on average, and it can be 1 eV narrower in an ionic crystal.", "Coordinates of k are in the reciprocal axes of the conventional cell."], "values": {"band_gap_eV": 5.66, "gap_type": "indirect", "valence_top_at": "zone-boundary point k = (0.5, 0.5, 0)", "conduction_bottom_at": "near k = (0.04, 0.04, 0.63)", "least_direct_gap_eV": 5.74, "least_direct_gap_at": "near k = (0.04, 0.04, 0.63)", "band_gap_with_spin_orbit_eV": 4.81, "least_direct_gap_with_spin_orbit_eV": 4.85}, "structure": {"cell": {"a": 9.093, "c": 6.043}, "sites": [["Ag", "2a", 0, 0, 0], ["Bi", "8g", 0.0618, 0.2976, 0.5095], ["F", "2c", 0, 0.5, 0.25], ["F", "8g", 0.0665, 0.3588, 0.8935], ["F", "8g", 0.0834, 0.8588, 0.6871], ["F", "8g", 0.1204, 0.7704, 0.2765]], "relaxed_in": "r²SCAN", "starting_structure": "a guess, made by putting other elements into another crystal's structure, and relaxing or resizing it with learned potentials"}, "ground_state": {"method": "r²SCAN", "program": "dft", "energy_above_hull_meV_per_atom": 0, "band_gap_eV": 4.33, "band_gap_with_spin_orbit_eV": 3.49, "magnetic_order": "none"}, "run_times": {"this_property": ["HSE06 single point with band energies, 2 runs (18 atoms, 3×3×3 k-mesh): 36 s (bands at 4 k-points) and 44 s (bands at 6 k-points) on 16 vCPUs (AMD EPYC).", "HSE06+SOC single point with band energies (18 atoms, 3×3×3 k-mesh, bands at 4 k-points): 3.1 min on 32 vCPUs (AMD EPYC).", "Together these used 2.0 vCPU-hours."]}}